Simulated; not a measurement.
{"formula": "Ca5Ir19Si12", "space_group": "P-62m", "property": "Bader charges", "method": {"name": "r²SCAN, with Bader's analysis of the density", "program": "our DFT code", "known_error": "In our tests on over 100 crystals, our DFT code's and VASP's mean charges of an element differed by 0.01 e in the median, and by about 0.3 e at most, in perchlorates, where our DFT code's match a calculation with all the electrons."}, "notes": ["Sites are numbered by element in the order of the structure's list, and are given only where an element's atoms differ by 0.05 e or more.", "A Bader charge is not an oxidation state: in a salt it's usually smaller, and in an alloy it also counts how the atoms share the space.", "Our own script averages the atoms' charges, and gives any maximum of the density on a bond between two like atoms of a non-metal or metalloid to those atoms.", "Electrons between the atoms, as in an electride, count as an atom's unless the density has a maximum there.", "The values leave out spin–orbit coupling."], "structure": {"cell": {"a": 12.729, "c": 3.99}, "sites": [["Ca", "2c", "1/3", "2/3", 0], ["Ca", "3g", 0.182, 0, 0.5], ["Ir", "1a", 0, 0, 0], ["Ir", "3f", 0.5536, 0, 0], ["Ir", "3g", 0.7172, 0, 0.5], ["Ir", "6j", 0.1845, 0.8058, 0], ["Ir", "6k", 0.1259, 0.4876, 0.5], ["Si", "3f", 0.3704, 0, 0], ["Si", "3f", 0.817, 0, 0], ["Si", "6k", 0.1673, 0.6885, 0.5]], "relaxed_in": "r²SCAN", "starting_structure": "a guess, made by putting other elements into another crystal's structure, and relaxing or resizing it with learned potentials"}, "values": {"mean_charges_e": {"Ca": 1.42, "Ir": -1.27, "Si": 1.42}, "charges_of_unlike_sites_e": {"Ir1": -2.22, "Ir2": -0.58, "Ir3": -1.67, "Ir4": -1.28, "Ir5": -1.25, "Si1": 1.36, "Si2": 1.34, "Si3": 1.5}, "mean_basin_volumes_Å3": {"Ca": 12.0, "Ir": 20.6, "Si": 9.0}}, "ground_state": {"method": "r²SCAN", "program": "our DFT code", "energy_above_hull_meV_per_atom": 0, "magnetic_order": "none"}, "run_times": {"this_property": ["Our DFT code, r²SCAN single point with Bader charges (36 atoms, 208 k-points): 3.0 min on 16 vCPUs (Intel Xeon)."]}}